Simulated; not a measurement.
{"material": "P6₃/mmc PtSb(10-11) on P2₁/c Ba₃P₁₄(010)", "family": "metals on semiconductors and insulators", "design": {"substrate": "Ba3P14", "film": "PtSb", "fit": 1}, "method": "One abrupt interface between two stoichiometric slabs in vacuum, at 0 K, with the film strained to the substrate. Indices are on the axes of each space group's standard setting. Each crystal was relaxed beforehand in r²SCAN+rVV10 in VASP. The learned potential PET-MAD ranked its faces and endings, and with D3 chose the arrangement, and but for magnetic metals and some other magnets set the film's thinning and inner displacements and each slab's far face, which DFT holds as they are. r²SCAN+rVV10 in our DFT code (PAW, 480 eV, dipole correction) relaxed up to 6 Å on each side of the interface, and the same atoms of each slab alone, for up to three pairs of endings. The values are those of the pair with the highest work of separation less the cost of its two cuts, which is the potential's less what the bare slabs gain in DFT. Band edges are those of the unstrained bulk crystals in HSE06, plus any spin–orbit shift from r²SCAN in VASP, lined up by the atoms' potentials in each slab's middle, and followed to the interface along any field there.", "check_against_measurements": {"summary": "The barriers were compared with published measurements on 249 pairs, whatever face was measured and with a pair's two barriers related by its measured gap, and were 0.45 eV off for electrons and 0.53 for holes (root mean square), with the largest misses on wide gaps. Their differences between two substrates under one metal beat predicting none, though for electrons only narrowly without the gaps of over 5 eV, but those between two metals on one substrate didn't: they were 0.44 eV off against 0.38, though 70% of those measured at 0.2 eV or more had the right sign. The works were compared with those of 62 pairs, mostly from liquid drops on ceramics or glass and then raised by 28% (the median by which the solid metals' calculated surface energies exceed their liquids' measured surface tensions), and were 0.76 J/m² too high on average, most of all on nitrides, SiC and diamond, and their differences were worse than predicting none (1.04 against 0.54 J/m²). The dipole is unchecked. Where two metals' barriers were calculated to differ by 0.65 eV or more, the measured difference was typically a third of that, so a ranking of metals is the calculation's, and may not hold in real contacts. The 25 electron barriers that were calculated at 0.6 eV or less, with 1.5 eV or more for holes, were 0.5 eV too low on average. About a fifth of the library was added after this comparison: most of its magnets, ordered alloys and semimetals, every crystal of over 24 atoms, and those with Pr, Nd or a noble gas. Eleven electron barriers with those metals, seven of them Cr's, were then 0.77 eV off, or 0.43 without Cr on BN, which was 2.2 eV too low. Three more were stopped unfinished.", "properties": {"electron barrier": {"bar": "missed, with an error in a change of substrate of 0.63 eV, against a bar of 0.40 and 1.31 for predicting no change", "least_change_taken_as_resolved": "0.65 eV"}, "hole barrier": {"bar": "missed, with an error in a change of substrate of 0.80 eV, against a bar of 0.40 and 1.71 for predicting no change", "least_change_taken_as_resolved": "0.8 eV"}}, "failed": {"a barrier's change between two metals on one substrate": "an error of 0.44 eV, against a bar of 0.40 and 0.38 for predicting no change", "work of separation": "an error in a change of 1.04 J/m², against a bar of 0.45 and 0.54 for predicting no change"}}, "known_limit": "Against measurements of liquid metals on crystals with a gap, this method's works of separation did worse than predicting no change. They are those of ideal, clean faces, and can be many times the measured ones, above all on diamond, SiC and nitrides.", "warnings": ["Only those faces of Ba₃P₁₄ that have small cells were tried, so it may have one of lower energy.", "Nothing tests how far the two crystals would react in time, or whether this interface could be grown. Other faces, endings or oxygen contents can give very different values."], "caution": "Some of these results are doubtful; see the notes after them.", "substrate": {"formula": "Ba3P14", "space_group": "P2_1/c", "lattice_lengths_A": [6.536, 12.994, 11.892], "face": "(010)", "cells_in_the_ending": 1, "outer_planes_before_relaxing": "P, P at 0.8 Å, P at 1.2 Å, BaP at 1.6 Å (the cut goes through a plane of P₂, and leaves it partly filled, with P)", "on_the_relaxed_bare_face": "each element's outermost atom lies at a depth of 0.0 Å for P and 2.0 Å for Ba", "hse06_gap_eV": 2.43, "r2scan_rvv10_gap_without_spin_orbit_coupling_eV": 1.98, "spin_orbit_coupling_included": true, "bare_ionisation_energy_eV": 5.96, "bare_electron_affinity_eV": 3.53}, "film": {"formula": "PtSb", "space_group": "P6_3/mmc", "lattice_lengths_A": [4.16, 4.16, 5.52], "face": "(10-11)", "cells_in_the_ending": 1, "outer_planes_before_relaxing": "Pt, PtSb at 1.4 Å, Sb at 1.8 Å", "on_the_relaxed_bare_face": "each element's outermost atom lies at a depth of 0.0 Å for Pt and 0.7 Å for Sb", "note": "The lattice lengths are the unstrained crystal's, and the bare levels the strained film's.", "bare_work_function_eV": 4.99}, "fit": "5 cells of PtSb(10-11) on 2 of Ba₃P₁₄(010), with [1-543] along [001], in 130.5 Å² and 182 atoms; the film is strained by −0.8% and −4.0% in the plane and +3.4% along its normal", "values": {"electron_barrier_eV": 0.99, "hole_barrier_eV": 1.45, "work_of_separation_J_per_m2": 1.15, "shortest_distance_across_A": 2.26, "interface_dipole_eV": 0.47}, "standard_errors": {}, "definitions": {"electron_barrier_eV": "The substrate's conduction edge less the Fermi level.", "hole_barrier_eV": "The Fermi level less the substrate's valence edge.", "work_of_separation_J_per_m2": "The energy to part the interface into two relaxed slabs, with the film still strained.", "shortest_distance_across_A": "The shortest distance between an atom of the substrate and one of the film.", "interface_dipole_eV": "How far joining raises the film's levels against the substrate's, from where a common vacuum level puts them."}, "search": ["the learned potential PET-MAD, with D3's dispersion, relaxed 32 placings of 2 pairs of endings, and has a work of separation of 1.25 J/m² for this one", "Ba₃P₁₄ ends, before relaxing and in one cell of its face, in P, P at 0.8 Å, P at 1.2 Å, BaP at 1.6 Å (the cut goes through a plane of P₂, and leaves it partly filled, with P)", "PtSb ends, before relaxing and in one cell of its face, in Pt, PtSb at 1.4 Å, Sb at 1.8 Å"], "other_endings": ["in the same DFT with PtSb ending in PtSb, Sb at 0.5 Å, Pt at 1.8 Å, which ranks 0.42 J/m² behind: electron barrier 0.88 eV, hole barrier 1.56 eV, dipole +0.29 eV and work of separation 0.73 J/m², with a bare work function of 4.69 eV for PtSb and Pt–P nearest across (its joined cell's furthest atom, of P, moved 1.27 Å; less sure, for a rearranged joined cell)"], "bonding": "shortest distance across 2.26 Å (Pt–P, the film's atom first); contacts within 1.17 times their covalent radii and 0.7 Å of both atoms' shortest: Pt–P 6.1 per nm² at 2.26–2.37 Å, Pt–Ba 1.5 per nm² at 3.19–3.72 Å, Sb–Ba 1.5 per nm² at 3.91–4.02 Å", "structure": {"cell_A": [[6.458, 9.985, 0.0], [-6.615, 9.985, 0.0], [0.0, 0.0, 46.08]], "symbols": "P P P Ba P P P P Ba P P P P Ba P P P P P P Ba P P P P Ba P P P P Ba P P P P P P Ba P P P P Ba P P P P Ba P P P P P P Ba P P P P Ba P P P P Ba P P P P P P Ba P P P P Ba P P P P Ba P P P P P P Ba P P P P Ba P P P P Ba P P P Sb Pt Sb Pt Sb Pt Sb Pt Sb Pt Sb Pt Sb Pt Sb Pt Sb Pt Sb Pt Sb Pt Sb Pt Sb Pt Sb Pt Sb Pt Sb Pt Sb Pt Sb Pt Sb Pt Sb Pt Sb Pt Sb Pt Sb Pt Sb Pt Sb Pt Sb Pt Sb Pt Sb Pt Sb Pt Sb Pt Sb Pt Sb Pt Sb Pt Sb Pt Sb Pt Sb Pt Sb Pt Sb Pt Sb Pt Sb Pt", "substrate_atoms": 102, "positions_from_the_learned_potential_A": [[-2.35, 13.48, 7.05], [-0.86, 12.13, 7.94], [-2.08, 10.34, 8.28], [-1.64, 15.81, 9.06], [-3.87, 13.32, 8.54], [-3.68, 11.25, 9.38], [-0.68, 13.0, 9.98], [-2.76, 12.94, 10.55], [-0.0, 0.03, 10.79], [2.52, 6.88, 10.84], [0.5, 6.82, 11.54], [3.57, 8.58, 11.83], [3.82, 6.45, 12.63], [1.34, 3.73, 12.71], [2.1, 9.51, 13.11], [0.88, 7.73, 13.52], [-0.89, 11.38, 13.65], [2.42, 6.39, 14.29], [-2.43, 12.72, 14.42], [-1.2, 14.5, 14.82], [4.56, 8.75, 15.26], [0.59, 1.47, 15.29], [0.32, 3.59, 16.11], [-2.79, 11.82, 16.39], [-0.77, 11.85, 17.11], [3.23, 4.99, 17.22], [0.61, 8.12, 17.33], [2.63, 8.15, 18.04], [-0.48, 16.38, 18.32], [-0.75, 18.5, 19.14], [-4.71, 11.22, 19.18], [1.05, 5.47, 19.61], [2.27, 7.25, 20.01], [-2.57, 13.59, 20.15], [0.73, 8.59, 20.78], [-1.04, 12.24, 20.92], [-2.36, 10.5, 21.3], [-1.5, 16.23, 21.71], [-3.99, 13.58, 21.79], [-3.76, 11.46, 22.61], [-0.69, 13.19, 22.91], [-2.73, 13.18, 23.62], [-6.52, 9.91, 23.62], [2.9, 7.26, 24.04], [0.77, 7.17, 24.39], [3.73, 9.03, 25.07], [4.07, 7.02, 25.95], [1.24, 4.11, 25.78], [2.05, 10.08, 26.0], [0.41, 8.58, 26.06], [0.68, 6.8, 27.21], [-2.27, 3.5, 7.05], [-0.78, 2.15, 7.94], [4.45, 10.34, 8.28], [-1.56, 5.82, 9.06], [2.67, 13.32, 8.54], [2.86, 11.25, 9.38], [-0.6, 3.01, 9.98], [3.78, 12.94, 10.55], [-0.08, 10.01, 10.79], [-4.02, 6.88, 10.84], [0.42, 16.81, 11.54], [-2.97, 8.58, 11.83], [-2.71, 6.45, 12.63], [1.26, 13.71, 12.71], [-4.43, 9.51, 13.11], [0.8, 17.72, 13.52], [-0.81, 1.39, 13.65], [-4.12, 6.39, 14.29], [4.11, 12.72, 14.42], [-1.12, 4.51, 14.82], [-1.98, 8.75, 15.26], [0.51, 11.46, 15.29], [0.24, 13.57, 16.11], [3.75, 11.82, 16.39], [-0.69, 1.87, 17.11], [-3.31, 4.99, 17.22], [0.53, 18.1, 17.33], [-3.9, 8.15, 18.04], [-0.4, 6.4, 18.32], [-0.67, 8.51, 19.14], [1.82, 11.22, 19.18], [0.97, 15.46, 19.61], [-4.27, 7.25, 20.01], [3.96, 13.59, 20.15], [0.65, 18.58, 20.78], [-0.96, 2.25, 20.92], [4.32, 10.41, 21.26], [-1.38, 6.23, 21.77], [2.52, 13.43, 21.76], [2.8, 11.28, 22.51], [-0.64, 3.09, 22.96], [3.76, 12.97, 23.58], [-0.19, 10.04, 23.46], [-3.87, 6.39, 23.91], [0.52, 16.59, 24.53], [-2.68, 8.01, 24.83], [-2.5, 5.95, 25.66], [1.35, 13.31, 25.71], [-4.1, 9.3, 25.9], [0.54, 18.1, 26.2], [0.67, 16.05, 26.93], [-5.21, 11.24, 39.03], [-0.55, 19.21, 38.51], [4.34, 11.21, 38.52], [-4.56, 9.24, 37.2], [-0.5, 19.23, 35.88], [4.29, 11.24, 35.68], [-4.07, 11.23, 35.38], [0.14, 1.26, 34.08], [4.19, 11.26, 32.81], [-4.18, 11.24, 32.52], [-6.0, 9.25, 32.25], [4.66, 9.28, 30.98], [-4.42, 11.24, 29.78], [0.3, 19.23, 29.42], [5.16, 11.24, 28.91], [-3.68, 9.33, 28.17], [1.37, 5.25, 39.03], [-0.43, 3.23, 38.51], [-2.15, 5.22, 38.52], [2.02, 3.25, 37.2], [-0.37, 3.25, 35.88], [-2.19, 5.25, 35.68], [2.51, 5.24, 35.38], [0.11, 5.25, 34.08], [-2.3, 5.25, 32.82], [2.46, 5.22, 32.6], [0.58, 3.24, 32.25], [-1.8, 3.24, 30.94], [2.26, 5.16, 29.89], [0.43, 3.26, 29.27], [-1.39, 5.24, 29.11], [-3.62, 13.23, 28.3], [1.34, 9.24, 39.03], [-0.46, 7.23, 38.51], [-2.18, 9.22, 38.52], [1.99, 7.24, 37.2], [-0.4, 7.25, 35.88], [-2.23, 9.24, 35.68], [2.48, 9.24, 35.38], [0.08, 9.24, 34.08], [-2.32, 9.27, 32.8], [2.42, 9.23, 32.6], [0.62, 7.24, 32.29], [-1.81, 7.26, 30.99], [2.27, 9.23, 29.75], [0.51, 7.23, 29.51], [-1.28, 9.28, 29.13], [2.88, 6.83, 27.88], [1.31, 13.23, 39.03], [-0.49, 11.22, 38.51], [-2.21, 13.21, 38.52], [1.96, 11.24, 37.2], [-0.43, 11.24, 35.88], [-2.26, 13.24, 35.68], [2.45, 13.23, 35.38], [0.04, 13.24, 34.08], [-2.35, 13.22, 32.84], [2.37, 13.23, 32.54], [0.58, 11.23, 32.24], [-1.88, 11.28, 30.95], [2.34, 13.24, 29.56], [0.48, 11.25, 29.54], [-1.17, 13.24, 29.0], [2.7, 11.13, 27.93], [1.28, 17.23, 39.03], [-0.52, 15.22, 38.51], [4.37, 7.22, 38.52], [1.93, 15.23, 37.2], [-0.46, 15.24, 35.88], [4.33, 7.24, 35.68], [-4.04, 7.24, 35.38], [0.01, 17.23, 34.08], [4.25, 7.22, 32.8], [-4.13, 7.27, 32.57], [0.57, 15.22, 32.22], [-1.8, 15.15, 30.97], [-4.24, 7.35, 29.8], [0.55, 15.3, 29.31], [-1.46, 17.2, 29.23], [-3.63, 5.63, 27.62]], "relaxed_positions_A": [[-2.35, 13.48, 7.05], [-0.86, 12.13, 7.94], [-2.08, 10.34, 8.28], [-1.64, 15.81, 9.06], [-3.87, 13.32, 8.54], [-3.68, 11.25, 9.38], [-0.68, 13.0, 9.98], [-2.76, 12.94, 10.55], [-0.0, 0.03, 10.79], [2.52, 6.88, 10.84], [0.5, 6.82, 11.54], [3.57, 8.58, 11.83], [3.82, 6.45, 12.63], [1.34, 3.73, 12.71], [2.1, 9.51, 13.11], [0.88, 7.73, 13.52], [-0.89, 11.38, 13.65], [2.42, 6.39, 14.29], [-2.43, 12.72, 14.42], [-1.2, 14.5, 14.82], [4.56, 8.75, 15.26], [0.59, 1.47, 15.29], [0.32, 3.59, 16.11], [-2.79, 11.82, 16.39], [-0.77, 11.85, 17.11], [3.23, 4.99, 17.22], [0.61, 8.12, 17.33], [2.63, 8.15, 18.04], [-0.48, 16.38, 18.32], [-0.75, 18.5, 19.14], [-4.71, 11.22, 19.18], [1.05, 5.47, 19.61], [2.27, 7.25, 20.01], [-2.57, 13.59, 20.15], [0.73, 8.59, 20.78], [-1.04, 12.24, 20.92], [-2.34, 10.49, 21.28], [-1.48, 16.21, 21.73], [-3.99, 13.56, 21.79], [-3.74, 11.43, 22.61], [-0.7, 13.18, 22.91], [-2.73, 13.14, 23.63], [-6.53, 9.92, 23.63], [2.92, 7.19, 24.02], [0.79, 7.14, 24.32], [3.76, 8.94, 25.08], [4.08, 6.92, 25.95], [1.21, 4.09, 25.8], [2.08, 10.0, 26.02], [0.46, 8.5, 26.06], [0.69, 6.76, 27.28], [-2.27, 3.5, 7.05], [-0.78, 2.15, 7.94], [4.45, 10.34, 8.28], [-1.56, 5.82, 9.06], [2.67, 13.32, 8.54], [2.86, 11.25, 9.38], [-0.6, 3.01, 9.98], [3.78, 12.94, 10.55], [-0.08, 10.01, 10.79], [-4.02, 6.88, 10.84], [0.42, 16.81, 11.54], [-2.97, 8.58, 11.83], [-2.71, 6.45, 12.63], [1.26, 13.71, 12.71], [-4.43, 9.51, 13.11], [0.8, 17.72, 13.52], [-0.81, 1.39, 13.65], [-4.12, 6.39, 14.29], [4.11, 12.72, 14.42], [-1.12, 4.51, 14.82], [-1.98, 8.75, 15.26], [0.51, 11.46, 15.29], [0.24, 13.57, 16.11], [3.75, 11.82, 16.39], [-0.69, 1.87, 17.11], [-3.31, 4.99, 17.22], [0.53, 18.1, 17.33], [-3.9, 8.15, 18.04], [-0.4, 6.4, 18.32], [-0.67, 8.51, 19.14], [1.82, 11.22, 19.18], [0.97, 15.46, 19.61], [-4.27, 7.25, 20.01], [3.96, 13.59, 20.15], [0.65, 18.58, 20.78], [-0.96, 2.25, 20.92], [4.31, 10.42, 21.25], [-1.35, 6.21, 21.79], [2.52, 13.43, 21.77], [2.81, 11.27, 22.53], [-0.65, 3.1, 22.95], [3.75, 12.98, 23.6], [-0.2, 10.03, 23.49], [-3.84, 6.49, 23.86], [0.54, 16.64, 24.41], [-2.67, 8.07, 24.87], [-2.47, 6.0, 25.65], [1.27, 13.27, 25.79], [-4.16, 9.3, 25.92], [0.52, 18.04, 26.19], [0.68, 16.02, 26.99], [-5.2, 11.25, 39.06], [-0.54, 19.22, 38.54], [4.35, 11.23, 38.55], [-4.55, 9.25, 37.23], [-0.48, 19.24, 35.92], [4.31, 11.25, 35.72], [-4.06, 11.25, 35.41], [0.15, 1.27, 34.12], [4.19, 11.26, 32.85], [-4.19, 11.24, 32.57], [-5.99, 9.26, 32.26], [4.64, 9.3, 30.99], [-4.38, 11.27, 29.79], [0.32, 19.24, 29.5], [5.18, 11.26, 28.9], [-3.68, 9.33, 28.16], [1.39, 5.26, 39.06], [-0.41, 3.25, 38.54], [-2.14, 5.24, 38.55], [2.04, 3.26, 37.23], [-0.35, 3.27, 35.92], [-2.18, 5.26, 35.72], [2.53, 5.26, 35.41], [0.12, 5.26, 34.12], [-2.32, 5.25, 32.87], [2.45, 5.24, 32.66], [0.58, 3.25, 32.25], [-1.82, 3.24, 31.0], [2.27, 5.16, 29.96], [0.44, 3.26, 29.34], [-1.37, 5.22, 29.13], [-3.62, 13.28, 28.32], [1.35, 9.25, 39.06], [-0.44, 7.24, 38.54], [-2.17, 9.23, 38.55], [2.0, 7.26, 37.23], [-0.39, 7.26, 35.92], [-2.21, 9.25, 35.72], [2.5, 9.25, 35.41], [0.09, 9.26, 34.12], [-2.32, 9.28, 32.83], [2.42, 9.24, 32.64], [0.62, 7.25, 32.31], [-1.82, 7.23, 31.03], [2.25, 9.26, 29.79], [0.53, 7.25, 29.54], [-1.27, 9.3, 29.15], [2.91, 6.74, 27.87], [1.32, 13.25, 39.06], [-0.48, 11.24, 38.54], [-2.2, 13.22, 38.55], [1.97, 11.25, 37.23], [-0.42, 11.26, 35.92], [-2.24, 13.25, 35.72], [2.46, 13.24, 35.41], [0.06, 13.25, 34.12], [-2.36, 13.24, 32.88], [2.36, 13.22, 32.59], [0.58, 11.25, 32.28], [-1.9, 11.31, 30.99], [2.36, 13.24, 29.55], [0.5, 11.27, 29.62], [-1.17, 13.25, 28.99], [2.71, 11.11, 27.91], [1.29, 17.24, 39.06], [-0.51, 15.23, 38.54], [4.38, 7.23, 38.55], [1.94, 15.24, 37.23], [-0.45, 15.25, 35.92], [4.34, 7.26, 35.72], [-4.02, 7.25, 35.41], [0.03, 17.24, 34.12], [4.25, 7.23, 32.84], [-4.14, 7.29, 32.6], [0.58, 15.22, 32.26], [-1.79, 15.15, 30.99], [-4.23, 7.38, 29.84], [0.59, 15.35, 29.26], [-1.46, 17.21, 29.27], [-3.6, 5.6, 27.57]], "largest_force_eV_per_A": 0.048}, "notes_on_the_results": {"warnings": ["Ba₃P₁₄'s bare levels, and so the dipole, are those of its partly filled plane, and may be far from a real surface's. So may the line-up, where the crystals hardly bond.", "The joined cell has rearranged, moving an atom of P in Ba₃P₁₄ by 1.8 Å, and another search could end elsewhere.", "The crystals have begun to react or mix, and the values include that. These atoms have lost at least half of their shortest bonds to their own crystal, and are bonded to the other: 1 P of Ba₃P₁₄ (from P to Pt)."]}, "run_times": ["structure search with the learned potential PET-MAD and D3 (182 atoms): 472 s on 16 vCPUs (AMD EPYC).", "r²SCAN+rVV10 potentials and edges of a bulk crystal in our DFT code (34 atoms): 13 s on 16 vCPUs (AMD EPYC).", "HSE06 band edges of a bulk crystal in our DFT code (34 atoms): 10 s on 60 vCPUs (AMD EPYC).", "r²SCAN+rVV10 relaxation of a slab in our DFT code, 5 runs (80 to 182 atoms): 62 to 527 s each on 16 vCPUs (AMD EPYC).", "r²SCAN+rVV10 single point of a slab in our DFT code, 2 runs (182 atoms): 313 to 475 s each on 60 vCPUs (AMD EPYC).", "r²SCAN+rVV10 single point of a slab in our DFT code, 3 runs (80 to 102 atoms): 106 to 165 s each on 16 vCPUs (AMD EPYC)."]}